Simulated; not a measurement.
{"formula": "Ni3V2S8", "space_group": "Pbam", "property": "orbital make-up of the electronic states", "method": {"name": "r²SCAN, with Löwdin's projections of the states", "program": "our DFT code", "known_error": "In our tests on 61 crystals, our DFT code and VASP agreed within 0.05 eV on a centre and 1 point on a share nine times in ten, but another choice of orbitals often changes a share by 10 to 60% of itself, and typically moves a centre by 0.1 eV, or by 0.3 for an early metal's d and 0.7 for a metal's p."}, "notes": ["Our DFT code projects the states on free atoms' orbitals, made orthogonal by Löwdin's method, and our own script averages over energy, so counts and shares are approximate.", "A shell's centre is the mean energy of the middle 80% of its filled states, over all its element's atoms, and its marks are the means around their 10% and 90% points. Its count includes its share of the bonds, so a formally empty shell has one too.", "Energies are from the valence-band top, and states are counted down to −12 eV, or −17 for V 3d and S 3p. A shell may have gaps between its marks, so its centre is a mean and needn't be a level. Weight in a distant band can pull a mark far out, and the centre too.", "The shares of the highest filled and the lowest empty state are means over any states that are degenerate with them. Those within 0.3 eV can differ, since a flatter band nearby can outweigh that state.", "The rest of the states lies in shells that aren't named, such as most elements' outer s, or in no orbital, as between the atoms. Most metals' empty p shells aren't projected on, so their neighbours' counts and shares take in part of that weight."], "caution": "The crystal's structure or ground state is in some doubt; see the notes after the results.", "structure": {"cell": {"a": 10.017, "b": 13.882, "c": 3.246}, "sites": [["Ni", "2a", 0, 0, 0], ["Ni", "4g", 0.1407, 0.269, 0], ["V", "4h", 0.1927, 0.8737, 0.5], ["S", "4g", 0.0242, 0.8441, 0], ["S", "4g", 0.2169, 0.9958, 0], ["S", "4h", 0.0769, 0.3664, 0.5], ["S", "4h", 0.2334, 0.711, 0.5]], "relaxed_in": "r²SCAN", "starting_structure": "a guess, made by putting other elements into another crystal's structure, and relaxing or resizing it with learned potentials"}, "values": {"filled_shells": {"Ni 3d": {"electrons_per_atom": 8.6, "centre_eV": -2.22, "lower_mark_eV": -4.5, "upper_mark_eV": -0.8}, "V 3d": {"electrons_per_atom": 3.8, "centre_eV": -2.61, "lower_mark_eV": -7.0, "upper_mark_eV": -0.6}, "S 3p": {"electrons_per_atom": 4.4, "centre_eV": -3.45, "lower_mark_eV": -5.8, "upper_mark_eV": -0.9}}, "shares_within_0.3_eV_of_the_valence_band_top_percent": {"S 3p": 44, "V 3d": 27, "Ni 3d": 25, "the rest": 4}, "shares_within_0.3_eV_of_the_conduction_band_bottom_percent": {"V 3d": 67, "S 3p": 14, "Ni 3d": 11, "the rest": 7}, "shares_of_the_highest_filled_state_percent": {"V 3d": 35, "S 3p": 33, "Ni 3d": 25, "the rest": 7}, "shares_of_the_lowest_empty_state_percent": {"V 3d": 71, "S 3p": 11, "Ni 3d": 10, "the rest": 8}}, "ground_state": {"method": "r²SCAN", "program": "our DFT code", "energy_above_hull_meV_per_atom": 0, "magnetic_order": "none"}, "notes_on_the_results": {"notes": ["The remaining notes are on the crystal's structure and ground state.", "In r²SCAN, a gap as narrow as this crystal's is often half the real one, or less."]}, "run_times": {"this_property": ["Our DFT code, r²SCAN single point with density of states (26 atoms, 81 k-points, 408-point k-mesh for the density of states): 51 s on 16 vCPUs (AMD EPYC)."]}}